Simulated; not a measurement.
{"formula": "Lu3CmS6", "space_group": "P2_1/m", "property": "orbital make-up of the electronic states", "method": {"name": "r²SCAN, with Löwdin's projections of the states", "program": "our DFT code", "known_error": "In our tests on 61 crystals, our DFT code and VASP agreed within 0.05 eV on a centre and 1 point on a share nine times in ten, but another choice of orbitals often changes a share by 10 to 60% of itself, and typically moves a centre by 0.1 eV, or by 0.3 for an early metal's d and 0.7 for a metal's p."}, "notes": ["Our DFT code projects the states on free atoms' orbitals, made orthogonal by Löwdin's method, and our own script averages over energy, so counts and shares are approximate.", "A shell's centre is the mean energy of the middle 80% of its filled states, over all its element's atoms, and its marks are the means around their 10% and 90% points. Its count includes its share of the bonds, so a formally empty shell has one too.", "In reality the 5f states of Cm are much changed by spin–orbit coupling and by correlation, which are left out, so their figures are only a rough guide.", "The shares of the highest filled and the lowest empty state are means over any states that are degenerate with them. Those within 0.3 eV can differ, since a flatter band nearby can outweigh that state.", "The rest of the states lies in shells that aren't named, such as most elements' outer s, or in no orbital, as between the atoms. Most metals' empty p shells aren't projected on, so their neighbours' counts and shares take in part of that weight.", "The d shells of Lu and Cm are wide enough to take in part of the neighbours' states, so their weight in the filled states can be too high.", "r²SCAN puts Lu's filled 4f levels too high, so their centre is too shallow.", "These states are calculated without spin–orbit coupling, which would split Lu 4f.", "The remaining notes are on the crystal's structure and ground state.", "Nearly all the compounds of Cm from which the hull is built are copies of like elements' compounds, so a missing competing phase is likelier than usual.", "The gap in r²SCAN is typically 20 to 30% too narrow, by our tests.", "r²SCAN can choose the wrong magnetic order, or give one to a crystal that really has none."], "structure": {"cell": {"a": 10.9, "b": 3.898, "c": 11.137, "beta": 109.03}, "sites": [["Lu", "2e", 0.0599, 0.25, 0.1667], ["Lu", "2e", 0.3389, 0.25, 0.9134], ["Lu", "2e", 0.8194, 0.25, 0.4989], ["Cm", "2e", 0.4516, 0.25, 0.3049], ["S", "2e", 0.0229, 0.25, 0.3877], ["S", "2e", 0.1059, 0.25, 0.9408], ["S", "2e", 0.3831, 0.25, 0.5362], ["S", "2e", 0.5814, 0.25, 0.9069], ["S", "2e", 0.6973, 0.25, 0.2493], ["S", "2e", 0.7646, 0.25, 0.7282]], "relaxed_in": "r²SCAN", "starting_structure": "a guess, made by putting other elements into another crystal's structure, with its cell estimated from like compounds, by learned potentials and a fit to DFT's volumes"}, "values": {"filled_shells": {"Lu 5d": {"electrons_per_atom": 1.8, "centre_eV": null, "lower_mark_eV": null, "upper_mark_eV": -1.3}, "Lu 4f": {"electrons_per_atom": 14.0, "centre_eV": -4.16, "lower_mark_eV": -4.3, "upper_mark_eV": -4.1}, "Cm 6d": {"electrons_per_atom": 1.8, "centre_eV": null, "lower_mark_eV": null, "upper_mark_eV": -1.2}, "Cm 5f": {"electrons_per_atom": 7.1, "centre_eV": -2.77, "lower_mark_eV": -3.2, "upper_mark_eV": -2.0}, "S 3p": {"electrons_per_atom": 4.7, "centre_eV": -2.4, "lower_mark_eV": -4.1, "upper_mark_eV": -0.9}}, "shares_within_0.3_eV_of_the_valence_band_top_percent": {"S 3p": 90, "Lu 5d": 3, "Cm 5f": 2, "Lu 4f": 1, "Cm 6d": 1, "the rest": 3}, "shares_within_0.3_eV_of_the_conduction_band_bottom_percent": {"Lu 5d": 41, "Cm 6d": 36, "S 3p": 12, "Cm 5f": 5, "the rest": 6}, "shares_of_the_highest_filled_state_percent": {"S 3p": 95, "Lu 4f": 1, "Cm 5f": 1, "Lu 5d": 1, "the rest": 3}, "shares_of_the_lowest_empty_state_percent": {"Lu 5d": 43, "Cm 6d": 35, "S 3p": 13, "Cm 5f": 3, "the rest": 7}}, "ground_state": {"method": "r²SCAN", "program": "our DFT code", "energy_above_hull_meV_per_atom": 0, "magnetic_order": "antiferromagnetic"}, "notes_on_the_results": {"notes": ["Part of Lu 5d lies far down, among the s bands, which pull its lower mark down to −12.1 eV, and can pull its centre too, which comes out at −4.11 eV, so neither is given as a value.", "Part of Cm 6d lies far down, among the s bands, which pull its lower mark down to −12.1 eV, and can pull its centre too, which comes out at −4.13 eV, so neither is given as a value.", "Energies are from the valence-band top, and states are counted down to −12 eV, or −17 for Lu 5d, Cm 6d and S 3p. A shell may have gaps between its marks, so its centre is a mean and needn't be a level. Weight in a distant band can pull a mark far out, and the centre too."]}, "run_times": {"this_property": ["Our DFT code, r²SCAN single point with density of states (20 atoms, 63 k-points, 504-point k-mesh for the density of states, spin-polarised): 10 min on 16 vCPUs (Intel Xeon)."]}}